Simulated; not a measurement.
{"material": "R-3 MgTiO₃(10-14) on Pm-3m SrZrO₃(110)", "family": "junctions of semiconductors and insulators", "design": {"substrate": "SrZrO3 Pm-3m", "film": "MgTiO3", "fit": 1}, "method": "One abrupt interface between two stoichiometric slabs in vacuum, at 0 K, with the film strained to the substrate. Indices are on the axes of each space group's standard setting. Each crystal was relaxed beforehand in r²SCAN+rVV10 in VASP. The learned potential PET-MAD ranked its faces and endings, and with D3 chose the arrangement, and but for magnetic metals and some other magnets set the film's thinning and inner displacements and each slab's far face, which DFT holds as they are. r²SCAN+rVV10 in our DFT code (PAW, 480 eV, dipole correction) relaxed up to 6 Å on each side of the interface, and the same atoms of each slab alone, for up to three pairs of endings. The values are those of the pair with the highest work of separation less the cost of its two cuts, which is the potential's less what the bare slabs gain in DFT. Band edges are those of the unstrained bulk crystals in HSE06, plus any spin–orbit shift from r²SCAN in VASP, lined up by the atoms' potentials in each slab's middle, and followed to the interface along any field there.", "check_against_measurements": {"summary": "The valence offsets were compared with published measurements on 103 pairs, whatever face was measured, and the conduction offsets on 40, many of them derived from measured gaps. They were 0.91 and 0.93 eV off (root mean square). Half of the valence offsets were within 0.38 eV, but 19 missed by over 1 eV, and the worst by 3.9 eV. Sorted afterwards, those with a face that is said to be made neutral by a partly filled plane, or with a warning of a field, did no better than predicting no change, and those with a gap of over 6 eV were about 1.2 eV off. The work and the dipole are unchecked. About a fifth of the library was added after this comparison: most of its magnets, ordered alloys and semimetals, every crystal of over 24 atoms, and those with Pr, Nd or a noble gas.", "properties": {"valence offset": {"bar": "missed, with a mean error in a change of 0.92 eV, against a bar of 0.35 and 1.76 for predicting no change", "least_change_taken_as_resolved": "0.95 eV"}, "conduction offset": {"bar": "missed, with a mean error in a change of 0.70 eV, against a bar of 0.35 and 1.42 for predicting no change", "least_change_taken_as_resolved": "0.95 eV"}}}, "known_limit": "Our DFT code often warns that a k-mesh, which is shifted off Γ, lacks the crystal's symmetry. For 107 bulk crystals with that warning, the HSE06 gaps were within 0.1 eV of VASP's. Its effect on the slabs is untested.", "warnings": ["Nothing tests how far the two crystals would react in time, or whether this interface could be grown. Other faces, endings or oxygen contents can give very different values."], "caution": "Some of these results are doubtful; see the notes after them.", "substrate": {"formula": "SrZrO3", "space_group": "Pm-3m", "lattice_lengths_A": [4.14, 4.14, 4.14], "face": "(110)", "cells_in_the_ending": 1, "outer_planes_before_relaxing": "O, SrZrO at 1.5 Å, O₂ at 2.9 Å (the cut goes through a plane of O₂, and leaves it partly filled, with O)", "on_the_relaxed_bare_face": "each element's outermost atom lies at a depth of 0.0 Å for O, 0.8 Å for Sr and 0.9 Å for Zr", "hse06_gap_eV": 4.85, "r2scan_rvv10_gap_without_spin_orbit_coupling_eV": 3.9, "spin_orbit_coupling_included": true, "bare_ionisation_energy_eV": 7.03, "bare_electron_affinity_eV": 2.18}, "film": {"formula": "MgTiO3", "space_group": "R-3", "lattice_lengths_A": [5.045, 5.045, 13.805], "face": "(10-14)", "cells_in_the_ending": 1, "outer_planes_before_relaxing": "O, O₂ at 0.7 Å, MgTi at 1.1 Å, MgTi at 1.5 Å (the cut goes through a plane of O₂, and leaves it partly filled, with O)", "on_the_relaxed_bare_face": "each element's outermost atom lies at a depth of 0.0 Å for O, 1.0 Å for Ti and 1.1 Å for Mg", "note": "The lattice lengths are the unstrained crystal's, and the bare levels the strained film's.", "hse06_gap_eV": 5.27, "r2scan_rvv10_gap_without_spin_orbit_coupling_eV": 4.02, "spin_orbit_coupling_included": false, "bare_ionisation_energy_eV": 8.49, "bare_electron_affinity_eV": 3.22}, "fit": "2 cells of MgTiO₃(10-14) on 3 of SrZrO₃(110), with [20-2-1] along [1-11], in 72.7 Å² and 245 atoms; the film is strained by +0.5% and −3.4% in the plane and +1.4% along its normal", "values": {"valence_offset_eV": -0.45, "conduction_offset_eV": -0.03, "work_of_separation_J_per_m2": 1.33, "shortest_distance_across_A": 1.9, "interface_dipole_eV": 1.0, "alignment": "between types I and II, as the two conduction edges are nearly level"}, "standard_errors": {}, "definitions": {"valence_offset_eV": "The film's valence edge less the substrate's.", "conduction_offset_eV": "The film's conduction edge less the substrate's.", "work_of_separation_J_per_m2": "The energy to part the interface into two relaxed slabs, with the film still strained.", "shortest_distance_across_A": "The shortest distance between an atom of the substrate and one of the film.", "interface_dipole_eV": "How far joining raises the film's levels against the substrate's, from where a common vacuum level puts them."}, "search": ["the learned potential PET-MAD, with D3's dispersion, relaxed 32 placings, and has a work of separation of 1.44 J/m² for this one", "SrZrO₃ ends, before relaxing and in one cell of its face, in O, SrZrO at 1.5 Å, O₂ at 2.9 Å (the cut goes through a plane of O₂, and leaves it partly filled, with O)", "MgTiO₃ ends, before relaxing and in one cell of its face, in O, O₂ at 0.7 Å, MgTi at 1.1 Å, MgTi at 1.5 Å (the cut goes through a plane of O₂, and leaves it partly filled, with O)"], "other_endings": [], "bonding": "shortest distance across 1.90 Å (Ti–O, the film's atom first); contacts within 1.17 times their covalent radii and 0.7 Å of both atoms' shortest: Ti–O 1.4 per nm² at 1.90 Å, Mg–O 2.8 per nm² at 1.97–2.04 Å, O–Zr 1.4 per nm² at 2.18 Å, O–Sr 4.1 per nm² at 2.43–2.58 Å, Ti–Zr 1.4 per nm² at 3.83 Å", "structure": {"cell_A": [[4.14, 5.855, 0.0], [-8.28, 5.855, 0.0], [0.0, 0.0, 53.76]], "symbols": "O Sr Zr O O O Sr Zr O O O Sr Zr O O O Sr Zr O O O Sr Zr O O O Sr Zr O O O Sr Zr O O O Sr Zr O O O Sr Zr O O O Sr Zr O O O Sr Zr O O O Sr Zr O O O Sr Zr O O O Sr Zr O O O Sr Zr O O O Sr Zr O O O Sr Zr O O O Sr Zr O O O Sr Zr O O O Sr Zr O O O Sr Zr O O O O O Mg Ti Ti Mg O O O O O O Mg Ti Ti Mg O O O O O O Mg Ti Ti Mg O O O O O O Mg Ti Ti Mg O O O O O O Mg Ti Ti Mg O O O O O O Mg Ti Ti Mg O O O O O O Mg Ti Ti Mg O O O O O O Mg Ti Ti Mg O O O O O O Mg Ti Ti Mg O O O O O O Mg Ti Ti Mg O O O O O O Mg Ti Ti Mg O O O O O O Mg Ti Ti Mg O O O O O O Mg Ti Ti Mg O O O O O O Mg Ti Ti Mg O O O", "substrate_atoms": 105, "positions_from_the_learned_potential_A": [[-6.21, 4.83, 7.23], [-4.14, 5.97, 8.09], [-2.07, 8.99, 8.14], [-4.14, 8.53, 7.94], [-2.07, 7.02, 9.3], [-2.07, 9.86, 9.9], [-4.14, 8.93, 11.19], [-2.07, 5.89, 10.98], [-4.14, 5.76, 11.02], [-2.07, 10.25, 12.5], [-2.07, 7.32, 12.5], [-4.14, 5.85, 13.96], [-2.07, 8.78, 13.96], [-4.14, 8.78, 13.96], [-2.07, 7.32, 15.42], [-2.07, 10.25, 15.42], [-4.14, 8.78, 16.89], [-2.07, 5.85, 16.89], [-4.14, 5.85, 16.89], [-6.21, 4.39, 18.35], [-2.07, 7.32, 18.35], [-4.14, 5.85, 19.81], [-2.07, 8.78, 19.81], [-4.14, 8.78, 19.81], [-2.07, 7.32, 21.28], [-2.07, 10.25, 21.28], [-4.14, 8.92, 22.52], [-2.07, 5.82, 22.77], [-4.15, 5.8, 22.74], [-2.07, 9.85, 23.82], [-1.97, 6.66, 24.63], [-4.14, 5.63, 25.52], [-2.16, 8.63, 25.36], [-4.18, 8.18, 24.93], [-2.83, 9.74, 26.73], [2.07, 4.83, 7.23], [0.0, 0.12, 8.09], [2.07, 3.13, 8.14], [0.0, 2.68, 7.94], [-6.21, 7.02, 9.3], [2.07, 4.01, 9.9], [-0.0, 3.08, 11.19], [-6.21, 5.89, 10.98], [-4.14, 11.62, 11.02], [2.07, 4.39, 12.5], [-6.21, 7.32, 12.5], [0.0, 0.0, 13.96], [2.07, 2.93, 13.96], [-0.0, 2.93, 13.96], [-6.21, 7.32, 15.42], [2.07, 4.39, 15.42], [-0.0, 2.93, 16.89], [-6.21, 5.85, 16.89], [0.0, 0.0, 16.89], [2.07, 4.39, 18.35], [-6.21, 7.32, 18.35], [0.0, 0.0, 19.81], [2.07, 2.93, 19.81], [-0.0, 2.93, 19.81], [-6.21, 7.32, 21.28], [2.07, 4.39, 21.28], [-0.01, 3.08, 22.61], [-6.24, 5.86, 22.78], [-0.0, 0.01, 22.56], [2.24, 4.07, 23.89], [-6.38, 6.72, 24.66], [4.08, 5.79, 25.86], [-6.11, 8.72, 25.42], [0.07, 2.99, 25.16], [2.35, 4.18, 26.92], [-2.07, 4.83, 7.23], [0.0, 5.97, 8.09], [-2.07, 3.13, 8.14], [0.0, 8.53, 7.94], [2.07, 7.02, 9.3], [-2.07, 4.01, 9.9], [-4.14, 3.08, 11.19], [2.07, 5.89, 10.98], [0.0, 5.76, 11.02], [-2.07, 4.39, 12.5], [-2.07, 1.46, 12.5], [-0.0, 5.85, 13.96], [-2.07, 2.93, 13.96], [0.0, 8.78, 13.96], [-2.07, 1.46, 15.42], [-2.07, 4.39, 15.42], [-4.14, 2.93, 16.89], [2.07, 5.85, 16.89], [-0.0, 5.85, 16.89], [-2.07, 4.39, 18.35], [-2.07, 1.46, 18.35], [-0.0, 5.85, 19.81], [-2.07, 2.93, 19.81], [-4.14, 2.93, 19.81], [-2.07, 1.46, 21.28], [-2.07, 4.39, 21.28], [-4.14, 3.06, 22.59], [2.09, 5.86, 22.77], [0.02, 5.75, 22.71], [-2.13, 3.95, 23.84], [2.09, 6.79, 24.62], [0.01, 5.55, 25.66], [-2.08, 2.84, 25.53], [-0.02, 8.59, 25.37], [-2.15, 4.58, 26.62], [-4.41, 7.28, 46.53], [-5.18, 4.64, 45.88], [2.22, 3.81, 45.91], [-1.7, 8.63, 45.4], [0.36, 2.86, 45.55], [-4.99, 8.36, 45.23], [-6.81, 5.4, 44.96], [-6.68, 7.35, 44.9], [-3.42, 9.39, 44.82], [-4.2, 6.69, 44.02], [3.7, 5.65, 43.84], [-5.41, 8.92, 43.14], [-6.23, 5.02, 43.06], [-5.91, 6.98, 42.79], [-3.87, 9.85, 42.79], [-5.08, 3.72, 42.35], [1.12, 3.71, 42.36], [-2.71, 8.58, 42.06], [0.6, 1.75, 42.0], [-4.35, 10.87, 41.3], [-4.77, 6.87, 41.1], [-5.55, 4.28, 40.38], [1.89, 3.31, 40.37], [-1.95, 8.18, 40.03], [0.13, 2.32, 40.03], [-5.25, 7.88, 39.62], [-3.17, 10.81, 39.62], [-7.01, 6.89, 39.28], [-3.72, 8.85, 39.27], [-4.5, 6.26, 38.55], [3.36, 5.18, 38.36], [-5.7, 8.44, 37.63], [-2.41, 10.41, 37.62], [-6.25, 6.49, 37.29], [-4.17, 9.41, 37.28], [-1.27, 9.12, 36.87], [0.81, 3.26, 36.87], [-3.03, 8.13, 36.54], [0.27, 1.31, 36.53], [-4.65, 10.43, 35.8], [-5.08, 6.42, 35.61], [-1.72, 9.68, 34.88], [1.57, 2.86, 34.87], [-2.26, 7.73, 34.54], [-0.19, 1.87, 34.54], [-5.57, 7.44, 34.13], [-3.49, 10.36, 34.13], [-7.33, 6.44, 33.79], [-4.03, 8.41, 33.78], [-4.85, 5.81, 33.08], [3.04, 4.74, 32.82], [-6.05, 8.02, 32.14], [-2.74, 9.96, 32.14], [-6.61, 6.06, 31.84], [-4.52, 8.98, 31.78], [-1.6, 8.69, 31.45], [0.5, 2.84, 31.3], [-3.35, 7.64, 31.18], [-0.04, 0.87, 31.0], [-4.95, 9.94, 30.25], [-5.38, 5.96, 30.25], [-2.07, 9.17, 29.44], [1.23, 2.44, 29.25], [-2.76, 7.28, 29.3], [-0.5, 1.5, 28.98], [-5.82, 6.87, 28.77], [-3.73, 9.83, 28.47], [-7.65, 6.06, 28.24], [-4.38, 7.88, 28.32], [-5.1, 5.42, 27.74], [-0.27, 4.35, 46.53], [-1.04, 1.71, 45.88], [-1.92, 6.73, 45.91], [2.44, 5.7, 45.4], [-3.78, 5.79, 45.55], [-0.85, 5.43, 45.23], [-2.67, 2.48, 44.96], [-2.54, 4.43, 44.9], [0.72, 6.46, 44.82], [-0.06, 3.76, 44.02], [-0.44, 8.58, 43.84], [-1.27, 5.99, 43.14], [-2.09, 2.09, 43.06], [-1.77, 4.05, 42.79], [0.27, 6.92, 42.79], [-0.94, 0.79, 42.35], [-3.02, 6.63, 42.36], [1.43, 5.65, 42.06], [-3.54, 4.67, 42.0], [-0.21, 7.94, 41.3], [-0.63, 3.94, 41.1], [-1.41, 1.35, 40.38], [-2.25, 6.24, 40.37], [2.19, 5.25, 40.03], [-4.01, 5.25, 40.03], [-1.11, 4.96, 39.62], [0.97, 7.88, 39.62], [-2.87, 3.96, 39.28], [0.42, 5.93, 39.27], [-0.36, 3.33, 38.55], [-0.78, 8.11, 38.36], [-1.57, 5.52, 37.63], [1.73, 7.48, 37.62], [-2.11, 3.56, 37.29], [-0.03, 6.49, 37.28], [2.87, 6.2, 36.87], [-3.33, 6.19, 36.87], [1.11, 5.2, 36.54], [-3.87, 4.24, 36.53], [-0.51, 7.5, 35.8], [-0.94, 3.5, 35.61], [2.42, 6.76, 34.88], [-2.57, 5.79, 34.87], [1.88, 4.8, 34.54], [-4.33, 4.8, 34.54], [-1.43, 4.51, 34.13], [0.65, 7.43, 34.13], [-3.19, 3.52, 33.79], [0.11, 5.48, 33.78], [-0.66, 2.88, 33.05], [-1.08, 7.66, 32.89], [-1.9, 5.06, 32.16], [1.41, 7.03, 32.05], [-2.37, 3.11, 31.74], [-0.34, 6.01, 31.82], [2.57, 5.74, 31.32], [-3.68, 5.69, 31.45], [0.78, 4.78, 31.02], [-4.16, 3.74, 31.03], [-0.92, 7.03, 30.37], [-1.25, 3.07, 29.99], [2.17, 6.23, 29.35], [-2.86, 5.31, 29.31], [1.6, 4.34, 28.82], [-4.62, 4.24, 29.05], [-1.7, 4.18, 28.42], [0.43, 6.99, 28.99], [-3.62, 2.96, 28.31], [-0.17, 5.23, 28.21], [-1.18, 2.25, 27.45]], "relaxed_positions_A": [[-6.21, 4.83, 7.23], [-4.14, 5.97, 8.09], [-2.07, 8.99, 8.14], [-4.14, 8.53, 7.94], [-2.07, 7.02, 9.3], [-2.07, 9.86, 9.9], [-4.14, 8.93, 11.19], [-2.07, 5.89, 10.98], [-4.14, 5.76, 11.02], [-2.07, 10.25, 12.5], [-2.07, 7.32, 12.5], [-4.14, 5.85, 13.96], [-2.07, 8.78, 13.96], [-4.14, 8.78, 13.96], [-2.07, 7.32, 15.42], [-2.07, 10.25, 15.42], [-4.14, 8.78, 16.89], [-2.07, 5.85, 16.89], [-4.14, 5.85, 16.89], [-6.21, 4.39, 18.35], [-2.07, 7.32, 18.35], [-4.14, 5.85, 19.81], [-2.07, 8.78, 19.81], [-4.14, 8.78, 19.81], [-2.07, 7.32, 21.28], [-2.07, 10.25, 21.28], [-4.14, 8.91, 22.51], [-2.06, 5.81, 22.78], [-4.15, 5.82, 22.73], [-2.07, 9.85, 23.81], [-1.97, 6.65, 24.63], [-4.15, 5.62, 25.51], [-2.15, 8.62, 25.35], [-4.18, 8.2, 24.92], [-2.81, 9.73, 26.73], [2.07, 4.83, 7.23], [0.0, 0.12, 8.09], [2.07, 3.13, 8.14], [0.0, 2.68, 7.94], [-6.21, 7.02, 9.3], [2.07, 4.01, 9.9], [-0.0, 3.08, 11.19], [-6.21, 5.89, 10.98], [-4.14, 11.62, 11.02], [2.07, 4.39, 12.5], [-6.21, 7.32, 12.5], [0.0, 0.0, 13.96], [2.07, 2.93, 13.96], [0.0, 2.93, 13.96], [-6.21, 7.32, 15.42], [2.07, 4.39, 15.42], [0.0, 2.93, 16.89], [-6.21, 5.85, 16.89], [0.0, 0.0, 16.89], [2.07, 4.39, 18.35], [-6.21, 7.32, 18.35], [0.0, 0.0, 19.81], [2.07, 2.93, 19.81], [0.0, 2.93, 19.81], [-6.21, 7.32, 21.28], [2.07, 4.39, 21.28], [-0.0, 3.06, 22.61], [-6.24, 5.85, 22.78], [-0.0, 0.02, 22.57], [2.21, 4.06, 23.88], [-6.37, 6.7, 24.67], [4.09, 5.77, 25.84], [-6.11, 8.7, 25.42], [0.07, 2.96, 25.16], [2.34, 4.18, 26.92], [-2.07, 4.83, 7.23], [0.0, 5.97, 8.09], [-2.07, 3.13, 8.14], [0.0, 8.53, 7.94], [2.07, 7.02, 9.3], [-2.07, 4.01, 9.9], [-4.14, 3.08, 11.19], [2.07, 5.89, 10.98], [0.0, 5.76, 11.02], [-2.07, 4.39, 12.5], [-2.07, 1.46, 12.5], [0.0, 5.85, 13.96], [-2.07, 2.93, 13.96], [0.0, 8.78, 13.96], [-2.07, 1.46, 15.42], [-2.07, 4.39, 15.42], [-4.14, 2.93, 16.89], [2.07, 5.85, 16.89], [0.0, 5.85, 16.89], [-2.07, 4.39, 18.35], [-2.07, 1.46, 18.35], [0.0, 5.85, 19.81], [-2.07, 2.93, 19.81], [-4.14, 2.93, 19.81], [-2.07, 1.46, 21.28], [-2.07, 4.39, 21.28], [-4.13, 3.05, 22.59], [2.09, 5.86, 22.77], [0.02, 5.78, 22.7], [-2.12, 3.95, 23.84], [2.08, 6.78, 24.63], [0.02, 5.53, 25.66], [-2.08, 2.83, 25.54], [-0.02, 8.6, 25.36], [-2.16, 4.58, 26.62], [-4.41, 7.27, 46.55], [-5.19, 4.63, 45.9], [2.22, 3.8, 45.93], [-1.71, 8.63, 45.42], [0.36, 2.86, 45.57], [-4.99, 8.35, 45.25], [-6.81, 5.4, 44.98], [-6.68, 7.35, 44.92], [-3.42, 9.38, 44.84], [-4.21, 6.69, 44.04], [3.7, 5.65, 43.86], [-5.41, 8.91, 43.16], [-6.23, 5.01, 43.08], [-5.91, 6.98, 42.81], [-3.88, 9.84, 42.81], [-5.08, 3.72, 42.37], [1.11, 3.7, 42.38], [-2.71, 8.57, 42.08], [0.6, 1.74, 42.02], [-4.35, 10.86, 41.32], [-4.77, 6.87, 41.12], [-5.55, 4.27, 40.4], [1.88, 3.31, 40.39], [-1.95, 8.17, 40.05], [0.13, 2.31, 40.05], [-5.25, 7.88, 39.64], [-3.18, 10.8, 39.64], [-7.02, 6.89, 39.3], [-3.72, 8.85, 39.29], [-4.5, 6.26, 38.57], [3.35, 5.18, 38.38], [-5.71, 8.44, 37.65], [-2.41, 10.4, 37.64], [-6.25, 6.49, 37.31], [-4.17, 9.41, 37.3], [-1.27, 9.12, 36.89], [0.8, 3.26, 36.89], [-3.03, 8.13, 36.56], [0.26, 1.31, 36.55], [-4.66, 10.42, 35.82], [-5.08, 6.42, 35.63], [-1.73, 9.68, 34.9], [1.57, 2.86, 34.89], [-2.27, 7.73, 34.56], [-0.19, 1.87, 34.56], [-5.57, 7.43, 34.15], [-3.49, 10.35, 34.15], [-7.33, 6.44, 33.81], [-4.03, 8.4, 33.8], [-4.85, 5.81, 33.1], [3.03, 4.74, 32.83], [-6.05, 8.02, 32.15], [-2.74, 9.96, 32.15], [-6.62, 6.06, 31.85], [-4.52, 8.98, 31.79], [-1.59, 8.69, 31.46], [0.5, 2.83, 31.31], [-3.35, 7.64, 31.19], [-0.04, 0.88, 31.01], [-4.95, 9.94, 30.27], [-5.39, 5.96, 30.26], [-2.07, 9.18, 29.45], [1.22, 2.45, 29.26], [-2.76, 7.29, 29.31], [-0.5, 1.5, 28.98], [-5.82, 6.87, 28.78], [-3.73, 9.84, 28.48], [-7.65, 6.06, 28.23], [-4.39, 7.89, 28.33], [-5.1, 5.43, 27.74], [-0.27, 4.35, 46.55], [-1.05, 1.7, 45.9], [-1.92, 6.73, 45.93], [2.43, 5.7, 45.42], [-3.78, 5.78, 45.57], [-0.85, 5.43, 45.25], [-2.67, 2.47, 44.98], [-2.55, 4.42, 44.92], [0.72, 6.46, 44.84], [-0.07, 3.76, 44.04], [-0.44, 8.58, 43.86], [-1.27, 5.99, 43.16], [-2.09, 2.08, 43.08], [-1.77, 4.05, 42.81], [0.26, 6.91, 42.81], [-0.94, 0.79, 42.37], [-3.03, 6.63, 42.38], [1.43, 5.65, 42.08], [-3.54, 4.67, 42.02], [-0.21, 7.94, 41.32], [-0.63, 3.94, 41.12], [-1.41, 1.34, 40.4], [-2.25, 6.23, 40.39], [2.19, 5.25, 40.05], [-4.01, 5.24, 40.05], [-1.11, 4.95, 39.64], [0.96, 7.87, 39.64], [-2.88, 3.96, 39.3], [0.42, 5.92, 39.29], [-0.36, 3.33, 38.57], [-0.79, 8.11, 38.38], [-1.57, 5.51, 37.65], [1.73, 7.47, 37.64], [-2.11, 3.56, 37.31], [-0.03, 6.48, 37.3], [2.87, 6.19, 36.89], [-3.33, 6.19, 36.89], [1.11, 5.2, 36.56], [-3.88, 4.23, 36.55], [-0.52, 7.5, 35.82], [-0.95, 3.49, 35.63], [2.41, 6.75, 34.9], [-2.57, 5.79, 34.89], [1.87, 4.8, 34.56], [-4.33, 4.79, 34.56], [-1.43, 4.5, 34.15], [0.65, 7.43, 34.15], [-3.19, 3.51, 33.81], [0.1, 5.47, 33.8], [-0.67, 2.88, 33.06], [-1.08, 7.66, 32.91], [-1.9, 5.06, 32.17], [1.41, 7.03, 32.07], [-2.37, 3.11, 31.74], [-0.34, 6.0, 31.84], [2.57, 5.75, 31.32], [-3.68, 5.69, 31.47], [0.78, 4.78, 31.04], [-4.17, 3.75, 31.04], [-0.92, 7.03, 30.38], [-1.25, 3.07, 29.99], [2.16, 6.23, 29.36], [-2.87, 5.32, 29.33], [1.59, 4.34, 28.81], [-4.63, 4.25, 29.06], [-1.71, 4.18, 28.43], [0.43, 7.0, 28.99], [-3.62, 2.97, 28.32], [-0.18, 5.24, 28.21], [-1.2, 2.25, 27.45]], "largest_force_eV_per_A": 0.079}, "notes_on_the_results": {"warnings": ["SrZrO₃'s bare levels, and so the dipole, are those of its partly filled plane, and may be far from a real surface's. So may the line-up, where the crystals hardly bond.", "MgTiO₃'s bare levels, and so the dipole, are those of its partly filled plane, and may be far from a real surface's. So may the line-up, where the crystals hardly bond."]}, "run_times": ["structure search with the learned potential PET-MAD and D3 (245 atoms): 531 s on 16 vCPUs (Intel Xeon).", "r²SCAN+rVV10 potentials and edges of a bulk crystal in our DFT code, 2 runs (5 to 10 atoms): 4 to 5 s each on 16 vCPUs (AMD EPYC).", "HSE06 band edges of a bulk crystal in our DFT code, 2 runs (5 to 10 atoms): 7 s each on 16 vCPUs (AMD EPYC).", "r²SCAN+rVV10 relaxation of a slab in our DFT code, 3 runs (105 to 245 atoms): 71 to 403 s each on 16 vCPUs (AMD EPYC, Intel Xeon).", "r²SCAN+rVV10 single point of a slab in our DFT code, 3 runs (105 to 245 atoms): 69 to 302 s each on 16 vCPUs (AMD EPYC, Intel Xeon)."]}